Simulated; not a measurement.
{"material": "P2₁/m PbTi₃O₇(100) on F-43m LuNiSb(110)", "family": "junctions of semiconductors and insulators", "design": {"substrate": "LuNiSb", "film": "PbTi3O7", "fit": 1}, "method": "One abrupt interface between two stoichiometric slabs in vacuum, at 0 K, with the film strained to the substrate. Indices are on the axes of each space group's standard setting. Each crystal was relaxed beforehand in r²SCAN+rVV10 in VASP. The learned potential PET-MAD ranked its faces and endings, and with D3 chose the arrangement, and but for magnetic metals and some other magnets set the film's thinning and inner displacements and each slab's far face, which DFT holds as they are. r²SCAN+rVV10 in our DFT code (PAW, 480 eV, dipole correction) relaxed up to 6 Å on each side of the interface, and the same atoms of each slab alone, for up to three pairs of endings. The values are those of the pair with the highest work of separation less the cost of its two cuts, which is the potential's less what the bare slabs gain in DFT. Band edges are those of the unstrained bulk crystals in HSE06, plus any spin–orbit shift from r²SCAN in VASP, lined up by the atoms' potentials in each slab's middle, and followed to the interface along any field there.", "check_against_measurements": {"summary": "The valence offsets were compared with published measurements on 103 pairs, whatever face was measured, and the conduction offsets on 40, many of them derived from measured gaps. They were 0.91 and 0.93 eV off (root mean square). Half of the valence offsets were within 0.38 eV, but 19 missed by over 1 eV, and the worst by 3.9 eV. Sorted afterwards, those with a face that is said to be made neutral by a partly filled plane, or with a warning of a field, did no better than predicting no change, and those with a gap of over 6 eV were about 1.2 eV off. The work and the dipole are unchecked. About a fifth of the library was added after this comparison: most of its magnets, ordered alloys and semimetals, every crystal of over 24 atoms, and those with Pr, Nd or a noble gas.", "properties": {"valence offset": {"bar": "missed, with a mean error in a change of 0.92 eV, against a bar of 0.35 and 1.76 for predicting no change", "least_change_taken_as_resolved": "0.95 eV"}, "conduction offset": {"bar": "missed, with a mean error in a change of 0.70 eV, against a bar of 0.35 and 1.42 for predicting no change", "least_change_taken_as_resolved": "0.95 eV"}}}, "known_limit": "Where our DFT code holds a lanthanide's 4f shell in the core, it uses pslibrary's PAW files with an added f projector. That projector was set by agreement with VASP, so a repeat in VASP isn't wholly independent.", "warnings": ["The 4f electrons of Lu are held in the core, as for a trivalent atom, by pslibrary's PAW files with an added f projector that was set by agreement with VASP.", "Nothing tests how far the two crystals would react in time, or whether this interface could be grown. Other faces, endings or oxygen contents can give very different values."], "caution": "Some of these results are doubtful; see the notes after them.", "substrate": {"formula": "LuNiSb", "space_group": "F-43m", "lattice_lengths_A": [6.199, 6.199, 6.199], "face": "(110)", "cells_in_the_ending": 1, "outer_planes_before_relaxing": "LuNiSb, LuNiSb at 2.2 Å", "on_the_relaxed_bare_face": "each element's outermost atom lies at a depth of 0.0 Å for Sb, 0.1 Å for Lu and 0.3 Å for Ni", "hse06_gap_eV": 0.34, "r2scan_rvv10_gap_without_spin_orbit_coupling_eV": 0.32, "spin_orbit_coupling_included": true, "bare_ionisation_energy_eV": 3.82, "bare_electron_affinity_eV": 3.48}, "film": {"formula": "PbTi3O7", "space_group": "P2_1/m", "lattice_lengths_A": [6.585, 3.808, 10.722], "face": "(100)", "cells_in_the_ending": 1, "outer_planes_before_relaxing": "PbO, O at 1.0 Å, TiO₂ at 1.6 Å, Ti at 2.0 Å (the cut goes through a plane of Pb₂O, and leaves it partly filled, with PbO)", "on_the_relaxed_bare_face": "each element's outermost atom lies at a depth of 0.0 Å for Pb, 0.6 Å for O and 2.0 Å for Ti", "note": "The lattice lengths are the unstrained crystal's, and the bare levels the strained film's.", "hse06_gap_eV": 3.29, "r2scan_rvv10_gap_without_spin_orbit_coupling_eV": 2.32, "spin_orbit_coupling_included": true, "bare_ionisation_energy_eV": 5.91, "bare_electron_affinity_eV": 2.63}, "fit": "2 cells of PbTi₃O₇(100) on 3 of LuNiSb(110), with [010] along [1-1-2], in 81.5 Å² and 231 atoms; the film is strained by +0.1% and −0.3% in the plane and +0.2% along its normal", "values": {"valence_offset_eV": -2.8, "conduction_offset_eV": 0.14, "work_of_separation_J_per_m2": 1.35, "shortest_distance_across_A": 2.07, "interface_dipole_eV": -0.71, "alignment": "between types I and II, as the two conduction edges are nearly level"}, "standard_errors": {"valence_offset_eV": 0.2, "conduction_offset_eV": 0.2, "interface_dipole_eV": 0.2}, "definitions": {"valence_offset_eV": "The film's valence edge less the substrate's.", "conduction_offset_eV": "The film's conduction edge less the substrate's.", "work_of_separation_J_per_m2": "The energy to part the interface into two relaxed slabs, with the film still strained.", "shortest_distance_across_A": "The shortest distance between an atom of the substrate and one of the film.", "interface_dipole_eV": "How far joining raises the film's levels against the substrate's, from where a common vacuum level puts them.", "standard_errors": "Rough allowances for tied endings, a field in a slab, charge in r²SCAN's bands or a semimetal's gap on the k-mesh. They aren't statistical, and leave out the method's own error."}, "search": ["the learned potential PET-MAD, with D3's dispersion, relaxed 32 placings, and has a work of separation of 1.45 J/m² for this one", "LuNiSb ends, before relaxing and in one cell of its face, in LuNiSb, LuNiSb at 2.2 Å", "PbTi₃O₇ ends, before relaxing and in one cell of its face, in PbO, O at 1.0 Å, TiO₂ at 1.6 Å, Ti at 2.0 Å (the cut goes through a plane of Pb₂O, and leaves it partly filled, with PbO)"], "other_endings": [], "bonding": "shortest distance across 2.07 Å (O–Lu, the film's atom first); contacts within 1.17 times their covalent radii and 0.7 Å of both atoms' shortest: O–Lu 8.6 per nm² at 2.07–2.27 Å, Pb–Ni 2.5 per nm² at 2.47–2.89 Å, Pb–Sb 4.9 per nm² at 3.03–3.15 Å", "structure": {"cell_A": [[4.383, 6.199, 0.0], [-8.766, 6.199, 0.0], [0.0, 0.0, 57.6]], "symbols": "Lu Ni Sb Lu Ni Sb Lu Ni Sb Lu Ni Sb Lu Ni Sb Lu Ni Sb Lu Ni Sb Lu Ni Sb Lu Ni Sb Lu Ni Sb Lu Ni Sb Lu Ni Sb Lu Ni Sb Lu Ni Sb Lu Ni Sb Lu Ni Sb Lu Ni Sb Lu Ni Sb Lu Ni Sb Lu Ni Sb Lu Ni Sb Lu Ni Sb Lu Ni Sb Lu Ni Sb Lu Ni Sb Lu Ni Sb Lu Ni Sb Lu Ni Sb Lu Ni Sb Lu Ni Sb Lu Ni Sb Lu Ni Sb Lu Ni Sb Pb O O O Ti O Ti O O Ti O O Ti O O Ti O Ti O O O Pb Pb O O O Ti O Ti O O Ti O O Ti O O Ti O Ti O O O Pb Pb O O O Ti O Ti O O Ti O O Ti O O Ti O Ti O O O Pb Pb O O O Ti O Ti O O Ti O O Ti O O Ti O Ti O O O Pb Pb O O O Ti O Ti O O Ti O O Ti O O Ti O Ti O O O Pb Pb O O O Ti O Ti O O Ti O O Ti O O Ti O Ti O O O Pb", "substrate_atoms": 99, "positions_from_the_learned_potential_A": [[-4.38, 6.21, 7.29], [-2.19, 10.8, 7.44], [-4.38, 9.32, 7.2], [-2.19, 9.29, 9.46], [-4.38, 7.73, 9.49], [-2.19, 6.21, 9.48], [-4.38, 6.19, 11.68], [-2.19, 10.85, 11.67], [-4.38, 9.29, 11.67], [-2.19, 9.3, 13.86], [-4.38, 7.75, 13.86], [-2.19, 6.2, 13.86], [-4.38, 12.4, 16.05], [-2.19, 10.85, 16.05], [-4.38, 9.3, 16.05], [-2.19, 9.3, 18.24], [-4.38, 7.75, 18.24], [-2.19, 6.2, 18.24], [-4.38, 6.2, 20.43], [-2.19, 10.85, 20.43], [-4.38, 9.3, 20.43], [-2.19, 9.3, 22.63], [-4.38, 7.75, 22.63], [-2.19, 6.2, 22.63], [-4.37, 6.21, 24.84], [-6.56, 4.67, 24.78], [-4.38, 9.3, 24.79], [-2.13, 9.3, 26.93], [-4.35, 7.75, 27.0], [-2.18, 6.22, 27.1], [-4.04, 6.36, 29.75], [-6.51, 4.66, 28.87], [-4.41, 9.6, 28.83], [0.0, 0.01, 7.29], [2.19, 4.6, 7.44], [-0.0, 3.12, 7.2], [-6.57, 9.29, 9.46], [-0.0, 1.53, 9.49], [-6.57, 6.21, 9.48], [-4.38, 12.39, 11.68], [2.19, 4.65, 11.67], [-0.0, 3.09, 11.67], [-6.57, 9.3, 13.86], [0.0, 1.55, 13.86], [-6.57, 6.2, 13.86], [-0.0, 6.2, 16.05], [2.19, 4.65, 16.05], [0.0, 3.1, 16.05], [-6.57, 9.3, 18.24], [0.0, 1.55, 18.24], [-6.57, 6.2, 18.24], [0.0, 0.0, 20.43], [2.19, 4.65, 20.43], [0.0, 3.1, 20.43], [-6.57, 9.3, 22.63], [-0.0, 1.55, 22.63], [-6.57, 6.2, 22.63], [4.37, 6.2, 24.87], [2.18, 4.66, 24.8], [-0.02, 3.09, 24.78], [2.12, 3.11, 26.92], [-0.03, 1.55, 27.0], [-6.54, 6.29, 27.04], [3.71, 5.74, 30.97], [2.0, 4.56, 29.07], [-0.12, 3.05, 29.2], [0.0, 6.21, 7.29], [-2.19, 4.6, 7.44], [-4.38, 3.12, 7.2], [-2.19, 3.09, 9.46], [-0.0, 7.73, 9.49], [2.19, 6.21, 9.48], [-0.0, 6.19, 11.68], [-2.19, 4.65, 11.67], [-0.0, 9.29, 11.67], [-2.19, 3.1, 13.86], [-0.0, 7.75, 13.86], [2.19, 6.2, 13.86], [-4.38, 6.2, 16.05], [-2.19, 4.65, 16.05], [-0.0, 9.3, 16.05], [-2.19, 3.1, 18.24], [-0.0, 7.75, 18.24], [2.19, 6.2, 18.24], [0.0, 6.2, 20.43], [-2.19, 4.65, 20.43], [-0.0, 9.3, 20.43], [-2.19, 3.1, 22.63], [0.0, 7.75, 22.63], [2.19, 6.2, 22.63], [0.01, 6.2, 24.86], [-2.19, 4.66, 24.81], [-4.37, 3.09, 24.78], [-2.21, 3.08, 26.96], [0.0, 7.71, 27.03], [2.18, 6.23, 27.19], [-0.23, 6.24, 29.71], [-2.17, 4.55, 29.08], [-4.33, 3.08, 29.18], [-0.63, 6.5, 50.4], [-3.13, 5.92, 50.07], [-0.91, 4.37, 49.42], [2.64, 4.18, 48.85], [-4.73, 9.39, 48.61], [-5.41, 7.54, 48.98], [-3.79, 6.4, 48.53], [-3.02, 8.18, 48.17], [-2.43, 5.44, 47.53], [-0.83, 4.31, 47.59], [0.54, 5.66, 47.45], [0.77, 3.18, 47.09], [2.1, 4.55, 46.96], [-4.96, 9.55, 46.77], [-4.32, 6.78, 46.23], [-3.49, 8.52, 45.91], [-1.92, 7.4, 45.58], [-2.66, 5.61, 45.59], [-1.19, 4.56, 45.56], [1.97, 4.66, 45.09], [-3.9, 8.81, 44.23], [-6.94, 8.6, 44.0], [0.32, 5.84, 43.89], [-2.72, 5.63, 43.66], [0.19, 3.58, 42.86], [-5.4, 9.89, 42.31], [-3.95, 8.81, 42.29], [-4.71, 7.04, 42.26], [-3.06, 5.88, 41.94], [-2.31, 7.67, 41.61], [-1.64, 4.88, 41.12], [-0.01, 3.74, 41.02], [1.34, 5.09, 40.85], [1.57, 2.6, 40.5], [-5.84, 10.15, 40.34], [-4.23, 9.01, 40.23], [-3.55, 6.22, 39.75], [-2.79, 8.02, 39.42], [-1.16, 6.86, 39.1], [-1.91, 5.09, 39.07], [-0.46, 4.0, 39.04], [2.72, 4.11, 38.5], [-3.13, 8.27, 37.7], [-6.18, 8.05, 37.47], [1.09, 5.3, 37.36], [-1.96, 5.09, 37.13], [0.95, 3.02, 36.26], [-4.68, 9.26, 35.77], [-3.18, 8.26, 35.8], [-3.91, 6.48, 35.75], [-2.3, 5.36, 35.43], [-1.52, 7.13, 35.1], [-0.83, 4.35, 34.52], [0.79, 3.14, 34.44], [2.12, 4.54, 34.32], [-6.43, 8.24, 33.77], [-5.03, 9.61, 33.81], [-3.46, 8.42, 33.71], [-2.69, 5.69, 33.29], [-2.12, 7.48, 32.78], [-0.34, 6.32, 32.02], [-1.06, 4.46, 32.63], [0.35, 3.49, 32.46], [-5.1, 10.11, 32.04], [-2.67, 7.34, 31.08], [-6.48, 8.49, 30.84], [-2.82, 3.4, 50.4], [-0.94, 9.02, 50.07], [1.28, 7.47, 49.42], [0.45, 1.08, 48.85], [-6.92, 6.29, 48.61], [-3.22, 10.64, 48.98], [-1.6, 9.5, 48.53], [-5.21, 5.08, 48.17], [-0.24, 8.54, 47.53], [1.36, 7.41, 47.59], [-1.65, 2.56, 47.45], [2.96, 6.28, 47.09], [-0.1, 1.45, 46.96], [-7.15, 6.45, 46.77], [-2.13, 9.88, 46.23], [-5.69, 5.42, 45.91], [-4.11, 4.3, 45.58], [-0.47, 8.71, 45.59], [1.0, 7.66, 45.56], [-0.22, 1.56, 45.09], [-6.09, 5.71, 44.23], [-4.75, 11.7, 44.0], [-1.87, 2.75, 43.89], [-0.53, 8.73, 43.66], [2.38, 6.68, 42.86], [-7.59, 6.79, 42.31], [-6.14, 5.71, 42.29], [-2.52, 10.13, 42.26], [-0.87, 8.97, 41.94], [-4.51, 4.57, 41.61], [0.56, 7.98, 41.12], [2.18, 6.84, 41.02], [-0.86, 1.99, 40.85], [3.76, 5.7, 40.5], [-8.03, 7.05, 40.34], [-6.42, 5.91, 40.23], [-1.36, 9.32, 39.75], [-4.99, 4.92, 39.42], [-3.35, 3.76, 39.1], [0.28, 8.19, 39.07], [1.73, 7.1, 39.04], [0.53, 1.01, 38.5], [-5.33, 5.17, 37.7], [-3.99, 11.15, 37.47], [-1.1, 2.2, 37.36], [0.23, 8.19, 37.13], [3.11, 6.17, 36.31], [-6.82, 6.3, 35.8], [-5.39, 5.22, 35.8], [-1.75, 9.6, 35.74], [-0.17, 8.48, 35.46], [-3.72, 4.02, 35.08], [1.28, 7.42, 34.51], [2.99, 6.24, 34.51], [-0.09, 1.43, 34.26], [-4.22, 11.34, 34.18], [-7.25, 6.46, 33.74], [-5.67, 5.33, 33.81], [-0.6, 8.76, 33.13], [-4.18, 4.49, 32.96], [-2.59, 3.26, 32.42], [1.06, 7.71, 32.7], [2.48, 6.64, 32.37], [-7.65, 6.28, 31.97], [-4.6, 5.21, 31.44], [-2.37, 9.95, 31.17]], "relaxed_positions_A": [[-4.38, 6.21, 7.29], [-2.19, 10.8, 7.44], [-4.38, 9.32, 7.2], [-2.19, 9.29, 9.46], [-4.38, 7.73, 9.49], [-2.19, 6.21, 9.48], [-4.38, 6.19, 11.68], [-2.19, 10.85, 11.67], [-4.38, 9.29, 11.67], [-2.19, 9.3, 13.86], [-4.38, 7.75, 13.86], [-2.19, 6.2, 13.86], [-4.38, 12.4, 16.05], [-2.19, 10.85, 16.05], [-4.38, 9.3, 16.05], [-2.19, 9.3, 18.24], [-4.38, 7.75, 18.24], [-2.19, 6.2, 18.24], [-4.38, 6.2, 20.43], [-2.19, 10.85, 20.43], [-4.38, 9.3, 20.43], [-2.19, 9.3, 22.63], [-4.38, 7.75, 22.63], [-2.19, 6.2, 22.63], [-4.39, 6.21, 24.83], [-6.58, 4.67, 24.77], [-4.39, 9.31, 24.78], [-2.16, 9.3, 26.91], [-4.38, 7.76, 26.95], [-2.22, 6.23, 27.04], [-4.07, 6.35, 29.69], [-6.57, 4.66, 28.9], [-4.43, 9.54, 28.85], [0.0, 0.01, 7.29], [2.19, 4.6, 7.44], [-0.0, 3.12, 7.2], [-6.57, 9.29, 9.46], [-0.0, 1.53, 9.49], [-6.57, 6.21, 9.48], [-4.38, 12.39, 11.68], [2.19, 4.65, 11.67], [-0.0, 3.09, 11.67], [-6.57, 9.3, 13.86], [0.0, 1.55, 13.86], [-6.57, 6.2, 13.86], [0.0, 6.2, 16.05], [2.19, 4.65, 16.05], [0.0, 3.1, 16.05], [-6.57, 9.3, 18.24], [0.0, 1.55, 18.24], [-6.57, 6.2, 18.24], [0.0, 0.0, 20.43], [2.19, 4.65, 20.43], [0.0, 3.1, 20.43], [-6.57, 9.3, 22.63], [0.0, 1.55, 22.63], [-6.57, 6.2, 22.63], [4.36, 6.21, 24.87], [2.17, 4.66, 24.78], [-0.03, 3.11, 24.78], [2.12, 3.1, 26.9], [-0.04, 1.54, 27.02], [-6.58, 6.27, 27.04], [3.83, 5.66, 30.95], [2.06, 4.53, 29.03], [-0.12, 3.26, 29.16], [0.0, 6.21, 7.29], [-2.19, 4.6, 7.44], [-4.38, 3.12, 7.2], [-2.19, 3.09, 9.46], [-0.0, 7.73, 9.49], [2.19, 6.21, 9.48], [-0.0, 6.19, 11.68], [-2.19, 4.65, 11.67], [-0.0, 9.29, 11.67], [-2.19, 3.1, 13.86], [0.0, 7.75, 13.86], [2.19, 6.2, 13.86], [-4.38, 6.2, 16.05], [-2.19, 4.65, 16.05], [0.0, 9.3, 16.05], [-2.19, 3.1, 18.24], [0.0, 7.75, 18.24], [2.19, 6.2, 18.24], [0.0, 6.2, 20.43], [-2.19, 4.65, 20.43], [0.0, 9.3, 20.43], [-2.19, 3.1, 22.63], [0.0, 7.75, 22.63], [2.19, 6.2, 22.63], [0.0, 6.2, 24.85], [-2.2, 4.66, 24.79], [-4.39, 3.09, 24.78], [-2.23, 3.07, 26.93], [-0.04, 7.71, 27.03], [2.15, 6.25, 27.17], [-0.55, 6.43, 29.81], [-2.25, 4.54, 29.0], [-4.36, 3.13, 29.11], [-0.54, 6.44, 50.37], [-3.04, 5.86, 50.04], [-0.82, 4.31, 49.38], [2.74, 4.12, 48.81], [-4.64, 9.33, 48.58], [-5.32, 7.48, 48.95], [-3.7, 6.34, 48.49], [-2.92, 8.12, 48.13], [-2.34, 5.38, 47.5], [-0.74, 4.25, 47.56], [0.63, 5.6, 47.41], [0.86, 3.12, 47.06], [2.19, 4.49, 46.92], [-4.87, 9.49, 46.74], [-4.23, 6.72, 46.2], [-3.4, 8.46, 45.87], [-1.82, 7.34, 45.55], [-2.57, 5.55, 45.56], [-1.1, 4.5, 45.53], [2.07, 4.6, 45.06], [-3.81, 8.75, 44.19], [-6.85, 8.54, 43.96], [0.41, 5.78, 43.86], [-2.63, 5.57, 43.62], [0.28, 3.52, 42.82], [-5.31, 9.83, 42.28], [-3.86, 8.75, 42.26], [-4.62, 6.98, 42.23], [-2.97, 5.82, 41.9], [-2.22, 7.61, 41.57], [-1.55, 4.82, 41.09], [0.08, 3.68, 40.98], [1.43, 5.03, 40.82], [1.66, 2.55, 40.47], [-5.75, 10.09, 40.31], [-4.14, 8.95, 40.2], [-3.46, 6.16, 39.71], [-2.7, 7.96, 39.39], [-1.06, 6.8, 39.06], [-1.82, 5.03, 39.03], [-0.37, 3.94, 39.01], [2.81, 4.05, 38.47], [-3.04, 8.21, 37.67], [-6.09, 8.0, 37.43], [1.18, 5.24, 37.33], [-1.87, 5.03, 37.09], [1.04, 2.97, 36.25], [-4.6, 9.21, 35.75], [-3.09, 8.21, 35.72], [-3.83, 6.43, 35.71], [-2.22, 5.31, 35.39], [-1.43, 7.08, 35.04], [-0.75, 4.29, 34.51], [0.88, 3.08, 34.41], [2.2, 4.49, 34.3], [-6.35, 8.18, 33.73], [-4.94, 9.53, 33.77], [-3.38, 8.37, 33.66], [-2.61, 5.65, 33.24], [-1.97, 7.45, 32.71], [-0.24, 6.29, 32.06], [-0.98, 4.42, 32.63], [0.44, 3.44, 32.45], [-5.02, 10.05, 32.01], [-2.39, 7.07, 30.84], [-6.56, 8.46, 30.82], [-2.73, 3.34, 50.37], [-0.85, 8.96, 50.04], [1.37, 7.41, 49.38], [0.54, 1.02, 48.81], [-6.83, 6.23, 48.58], [-3.12, 10.58, 48.95], [-1.5, 9.44, 48.49], [-5.12, 5.02, 48.13], [-0.15, 8.48, 47.5], [1.45, 7.35, 47.56], [-1.56, 2.5, 47.41], [3.05, 6.22, 47.06], [-0.01, 1.39, 46.92], [-7.06, 6.39, 46.74], [-2.04, 9.82, 46.2], [-5.59, 5.36, 45.87], [-4.02, 4.24, 45.55], [-0.38, 8.65, 45.56], [1.09, 7.6, 45.53], [-0.13, 1.5, 45.06], [-6.0, 5.65, 44.19], [-4.66, 11.64, 43.96], [-1.78, 2.69, 43.86], [-0.44, 8.67, 43.62], [2.47, 6.62, 42.82], [-7.5, 6.73, 42.28], [-6.05, 5.65, 42.26], [-2.42, 10.07, 42.23], [-0.78, 8.91, 41.9], [-4.42, 4.51, 41.57], [0.65, 7.92, 41.09], [2.27, 6.78, 40.98], [-0.76, 1.93, 40.82], [3.85, 5.64, 40.47], [-7.94, 7.0, 40.31], [-6.33, 5.85, 40.2], [-1.27, 9.26, 39.71], [-4.89, 4.86, 39.39], [-3.26, 3.7, 39.06], [0.37, 8.13, 39.03], [1.82, 7.04, 39.01], [0.62, 0.96, 38.47], [-5.23, 5.11, 37.67], [-3.89, 11.09, 37.43], [-1.01, 2.14, 37.33], [0.32, 8.13, 37.09], [3.19, 6.11, 36.31], [-6.74, 6.24, 35.78], [-5.29, 5.15, 35.75], [-1.66, 9.54, 35.71], [-0.07, 8.42, 35.4], [-3.62, 3.97, 35.05], [1.4, 7.37, 34.5], [3.09, 6.16, 34.5], [-0.01, 1.37, 34.26], [-4.13, 11.27, 34.17], [-7.16, 6.4, 33.73], [-5.58, 5.28, 33.78], [-0.48, 8.71, 33.15], [-4.08, 4.45, 32.9], [-2.49, 3.22, 32.39], [1.18, 7.65, 32.67], [2.59, 6.58, 32.33], [-7.57, 6.19, 31.97], [-4.53, 5.19, 31.39], [-2.32, 9.84, 31.15]], "largest_force_eV_per_A": 0.06}, "notes_on_the_results": {"warnings": ["PbTi₃O₇'s bare levels, and so the dipole, are those of its partly filled plane, and may be far from a real surface's. So may the line-up, where the crystals hardly bond.", "In r²SCAN's narrower gaps the two crystals' bands overlap, so charge that passes between them may make the offsets too small.", "The joined cell has rearranged, moving an atom of Lu in LuNiSb by 1.9 Å and an atom of Pb in PbTi₃O₇ by 1.6 Å, and another search could end elsewhere.", "The crystals have begun to react or mix, and the values include that. These atoms have lost at least half of their shortest bonds to their own crystal, and are bonded to the other: 1 Lu of LuNiSb (from Ni to O).", "Alone, the slab of PbTi₃O₇ has rearranged, moving an atom of Pb by 1.8 Å, much as in the joined cell. Its bare levels are that slab's, and the work is measured against it."]}, "run_times": ["structure search with the learned potential PET-MAD and D3 (231 atoms): 628 s on 16 vCPUs (AMD EPYC).", "r²SCAN+rVV10 potentials and edges of a bulk crystal in our DFT code (3 atoms): 5 s on 16 vCPUs (AMD EPYC).", "HSE06 band edges of a bulk crystal in our DFT code (3 atoms): 75 s on 16 vCPUs (AMD EPYC).", "r²SCAN+rVV10 potentials and edges of a bulk crystal in our DFT code (22 atoms): 18 s on 16 vCPUs (AMD EPYC).", "HSE06 band edges of a bulk crystal in our DFT code (22 atoms): 10 s on 60 vCPUs (AMD EPYC).", "r²SCAN+rVV10 relaxation of a slab in our DFT code, 3 runs (99 to 231 atoms): 812 to 18,320 s each on 16 vCPUs (AMD EPYC, Intel Xeon).", "r²SCAN+rVV10 single point of a slab in our DFT code (231 atoms): 4,376 s on 60 vCPUs (Intel Xeon).", "r²SCAN+rVV10 single point of a slab in our DFT code (99 atoms): 567 s on 16 vCPUs (AMD EPYC).", "r²SCAN+rVV10 relaxation of a slab in our DFT code (132 atoms): 98 s on 16 vCPUs (Intel Xeon).", "r²SCAN+rVV10 single point of a slab in our DFT code (132 atoms): 87 s on 16 vCPUs (Intel Xeon)."]}